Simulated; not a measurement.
{"material": "Fm-3m PbS(111) on R-3m YOF(0001)", "family": "junctions of semiconductors and insulators", "design": {"substrate": "YOF", "film": "PbS", "fit": 1}, "method": "One abrupt interface between two stoichiometric slabs in vacuum, at 0 K, with the film strained to the substrate. Indices are on the axes of each space group's standard setting. Each crystal was relaxed beforehand in r²SCAN+rVV10 in VASP. The learned potential PET-MAD ranked its faces and endings, and with D3 chose the arrangement, and but for magnetic metals and some other magnets set the film's thinning and inner displacements and each slab's far face, which DFT holds as they are. r²SCAN+rVV10 in our DFT code (PAW, 480 eV, dipole correction) relaxed up to 6 Å on each side of the interface, and the same atoms of each slab alone, for up to three pairs of endings. The values are those of the pair with the highest work of separation less the cost of its two cuts, which is the potential's less what the bare slabs gain in DFT. Band edges are those of the unstrained bulk crystals in HSE06, plus any spin–orbit shift, lined up by the atoms' potentials in each slab's middle, and followed to the interface along any field there. The spin–orbit shifts of PbS are HSE06's own, on that build. They're how far the whole zone's edges move, against the mean potential, when the coupling is turned on. The spin–orbit shifts of YOF are from r²SCAN in VASP.", "check_against_measurements": {"summary": "The valence offsets were compared with published measurements on 103 pairs, whatever face was measured, and the conduction offsets on 40, many of them derived from measured gaps. They were 0.91 and 0.93 eV off (root mean square). Half of the valence offsets were within 0.38 eV, but 19 missed by over 1 eV, and the worst by 3.9 eV. Sorted afterwards, those with a face that is said to be made neutral by a partly filled plane, or with a warning of a field, did no better than predicting no change, and those with a gap of over 6 eV were about 1.2 eV off. The work and the dipole are unchecked. About a fifth of the library was added after this comparison: most of its magnets, ordered alloys and semimetals, every crystal of over 24 atoms, and those with Pr, Nd or a noble gas.", "properties": {"valence offset": {"bar": "missed, with a mean error in a change of 0.92 eV, against a bar of 0.35 and 1.76 for predicting no change", "least_change_taken_as_resolved": "0.95 eV"}, "conduction offset": {"bar": "missed, with a mean error in a change of 0.70 eV, against a bar of 0.35 and 1.42 for predicting no change", "least_change_taken_as_resolved": "0.95 eV"}}}, "known_limit": "Our DFT code often warns that a k-mesh, which is shifted off Γ, lacks the crystal's symmetry. For 107 bulk crystals with that warning, the HSE06 gaps were within 0.1 eV of VASP's. Its effect on the slabs is untested.", "warnings": ["Nothing tests how far the two crystals would react in time, or whether this interface could be grown. Other faces, endings or oxygen contents can give very different values."], "caution": "Some of these results are doubtful; see the notes after them.", "substrate": {"formula": "YOF", "space_group": "R-3m", "lattice_lengths_A": [3.786, 3.786, 18.832], "face": "(0001)", "cells_in_the_ending": 1, "outer_planes_before_relaxing": "F, Y at 1.0 Å, O at 1.6 Å", "on_the_relaxed_bare_face": "each element's outermost atom lies at a depth of 0.0 Å for F, 1.1 Å for Y and 1.6 Å for O", "hse06_gap_eV": 6.66, "r2scan_rvv10_gap_without_spin_orbit_coupling_eV": 5.47, "spin_orbit_coupling_included": true, "bare_ionisation_energy_eV": 7.53, "bare_electron_affinity_eV": 0.87}, "film": {"formula": "PbS", "space_group": "Fm-3m", "lattice_lengths_A": [5.944, 5.944, 5.944], "face": "(111)", "cells_in_the_ending": 2, "outer_planes_before_relaxing": "Pb, S₂ at 1.7 Å", "on_the_relaxed_bare_face": "each element's outermost atom lies at a depth of 0.0 Å for Pb and 1.3 Å for S", "note": "The lattice lengths are the unstrained crystal's, and the bare levels the strained film's.", "hse06_gap_eV": 0.3, "r2scan_rvv10_gap_without_spin_orbit_coupling_eV": 0.59, "spin_orbit_coupling_included": true, "bare_ionisation_energy_eV": 4.11, "bare_electron_affinity_eV": 3.81}, "fit": "6 cells of PbS(111) on 8 of YOF(0001), with [1-21] along [1-210], in 99.3 Å² and 228 atoms; the film is strained by +4.0% and +4.0% in the plane and −4.8% along its normal", "values": {"valence_offset_eV": 3.52, "conduction_offset_eV": -2.84, "work_of_separation_J_per_m2": 0.18, "shortest_distance_across_A": 2.86, "interface_dipole_eV": 0.1, "alignment": "straddling (type I), with the lower conduction edge in PbS and the higher valence edge in PbS"}, "standard_errors": {}, "definitions": {"valence_offset_eV": "The film's valence edge less the substrate's.", "conduction_offset_eV": "The film's conduction edge less the substrate's.", "work_of_separation_J_per_m2": "The energy to part the interface into two relaxed slabs, with the film still strained.", "shortest_distance_across_A": "The shortest distance between an atom of the substrate and one of the film.", "interface_dipole_eV": "How far joining raises the film's levels against the substrate's, from where a common vacuum level puts them."}, "search": ["the learned potential PET-MAD, with D3's dispersion, relaxed 32 placings, and has a work of separation of 0.30 J/m² for this one", "YOF ends, before relaxing and in one cell of its face, in F, Y at 1.0 Å, O at 1.6 Å", "PbS(111) is made neutral by a partly filled outer plane, and ends, before relaxing and in 2 cells of its face, in Pb, S₂ at 1.7 Å"], "other_endings": [], "bonding": "shortest distance across 2.86 Å (Pb–F, the film's atom first); contacts within 1.17 times their covalent radii and 0.7 Å of both atoms' shortest: none", "structure": {"cell_A": [[7.572, 0.0, 0.0], [0.0, 13.115, 0.0], [0.0, 0.0, 56.0]], "symbols": "F Y O O Y F F Y O O Y F F Y O O Y F F Y O O Y F F Y O O Y F F Y O O Y F F Y O O Y F F Y O O Y F F Y O O Y F F Y O O Y F F Y O O Y F F Y O O Y F F Y O O Y F F Y O O Y F F Y O O Y F F Y O O Y F F Y O O Y F F Y O O Y F F Y O O Y F F Y O O Y F F Y O O Y F F Y O O Y F F Y O O Y F F Y O O Y F Pb S S Pb Pb S S Pb Pb S S Pb Pb S S Pb Pb S S Pb Pb S S Pb Pb S S Pb Pb S S Pb Pb S S Pb Pb S S Pb Pb S S Pb Pb S S Pb Pb S S Pb Pb S S Pb Pb S S Pb Pb S S Pb Pb S S Pb Pb S S Pb Pb S S Pb Pb S S Pb Pb S S Pb", "substrate_atoms": 144, "positions_from_the_learned_potential_A": [[1.9, 1.1, 6.8], [0.0, 2.19, 7.86], [0.0, 0.0, 8.43], [0.0, 2.19, 10.11], [5.68, 3.28, 10.68], [1.89, 1.09, 11.74], [1.89, 3.28, 13.09], [1.89, 1.09, 14.14], [0.0, 2.19, 14.69], [1.89, 1.09, 16.41], [0.0, 2.19, 16.97], [0.0, 0.0, 18.01], [0.0, 2.18, 19.41], [5.68, 3.28, 20.42], [1.88, 1.09, 21.02], [1.89, 3.27, 22.7], [1.87, 1.09, 23.27], [7.56, 2.18, 24.33], [5.68, 1.1, 6.8], [3.79, 2.19, 7.86], [3.79, 0.0, 8.43], [3.79, 2.19, 10.11], [1.89, 3.28, 10.68], [5.68, 1.09, 11.74], [5.68, 3.28, 13.09], [5.68, 1.09, 14.14], [3.79, 2.19, 14.69], [5.68, 1.09, 16.41], [3.79, 2.19, 16.97], [3.79, 0.0, 18.01], [3.78, 2.18, 19.41], [1.88, 3.27, 20.42], [5.69, 1.09, 21.0], [5.67, 3.28, 22.7], [5.7, 1.09, 23.23], [3.75, 2.23, 24.41], [3.79, 4.38, 6.8], [1.89, 5.46, 7.86], [1.89, 3.28, 8.43], [1.89, 5.47, 10.11], [7.57, 6.56, 10.68], [3.79, 4.37, 11.74], [3.79, 6.56, 13.09], [3.79, 4.37, 14.14], [1.89, 5.46, 14.69], [3.79, 4.37, 16.41], [1.89, 5.46, 16.97], [1.89, 3.28, 18.01], [1.89, 5.47, 19.41], [0.0, 6.55, 20.42], [3.78, 4.37, 21.0], [3.8, 6.56, 22.7], [3.77, 4.37, 23.21], [1.92, 5.46, 24.35], [1.9, 7.65, 6.8], [0.0, 8.74, 7.86], [0.0, 6.56, 8.43], [0.0, 8.74, 10.11], [5.68, 9.84, 10.68], [1.89, 7.65, 11.74], [1.89, 9.84, 13.09], [1.89, 7.65, 14.14], [0.0, 8.74, 14.69], [1.89, 7.65, 16.41], [0.0, 8.74, 16.97], [0.0, 6.56, 18.01], [0.0, 8.75, 19.41], [5.68, 9.84, 20.43], [1.89, 7.65, 21.01], [1.91, 9.83, 22.71], [1.89, 7.64, 23.25], [7.56, 8.75, 24.34], [0.0, 4.38, 6.8], [5.68, 5.46, 7.86], [5.68, 3.28, 8.43], [5.68, 5.47, 10.11], [3.79, 6.56, 10.68], [0.0, 4.37, 11.74], [7.57, 6.56, 13.09], [0.0, 4.37, 14.14], [5.68, 5.46, 14.69], [7.57, 4.37, 16.41], [5.68, 5.46, 16.97], [5.68, 3.28, 18.01], [5.68, 5.47, 19.41], [3.79, 6.56, 20.43], [7.57, 4.37, 21.01], [0.01, 6.55, 22.7], [0.0, 4.36, 23.25], [5.71, 5.47, 24.36], [5.68, 7.65, 6.8], [3.79, 8.74, 7.86], [3.79, 6.56, 8.43], [3.79, 8.74, 10.11], [1.89, 9.84, 10.68], [5.68, 7.65, 11.74], [5.68, 9.84, 13.09], [5.68, 7.65, 14.14], [3.79, 8.74, 14.69], [5.68, 7.65, 16.41], [3.79, 8.74, 16.97], [3.79, 6.56, 18.01], [3.79, 8.75, 19.42], [1.89, 9.83, 20.43], [5.69, 7.65, 21.01], [5.66, 9.84, 22.72], [5.7, 7.65, 23.24], [3.77, 8.68, 24.42], [3.79, 10.93, 6.8], [1.89, 12.02, 7.86], [1.89, 9.84, 8.43], [1.89, 12.02, 10.11], [7.57, 0.0, 10.68], [3.79, 10.93, 11.74], [3.79, 13.12, 13.09], [3.79, 10.93, 14.14], [1.89, 12.02, 14.69], [3.79, 10.93, 16.41], [1.89, 12.02, 16.97], [1.89, 9.84, 18.01], [1.89, 12.02, 19.41], [0.0, 13.1, 20.43], [3.78, 10.95, 21.01], [3.79, 0.03, 22.71], [3.77, 10.96, 23.22], [1.92, 12.02, 24.35], [0.0, 10.93, 6.8], [5.68, 12.02, 7.86], [5.68, 9.84, 8.43], [5.68, 12.02, 10.11], [3.79, 0.0, 10.68], [0.0, 10.93, 11.74], [7.57, 13.12, 13.09], [0.0, 10.93, 14.14], [5.68, 12.02, 14.69], [7.57, 10.93, 16.41], [5.68, 12.02, 16.97], [5.68, 9.84, 18.01], [5.68, 12.02, 19.41], [3.78, 0.01, 20.43], [7.57, 10.92, 21.03], [7.57, 13.1, 22.71], [0.0, 10.91, 23.26], [5.65, 12.02, 24.36], [7.21, 9.89, 49.2], [6.05, 7.7, 47.92], [1.78, 9.88, 47.72], [0.78, 7.7, 46.16], [4.54, 9.89, 46.16], [6.89, 9.89, 44.49], [3.39, 7.7, 44.56], [1.99, 9.89, 42.87], [5.78, 7.7, 42.87], [0.73, 7.7, 41.24], [4.52, 9.89, 41.24], [3.25, 7.7, 39.6], [7.04, 9.89, 39.6], [1.99, 9.89, 37.97], [5.78, 7.7, 37.97], [4.52, 9.89, 36.33], [0.73, 7.7, 36.33], [3.25, 7.7, 34.7], [7.04, 9.89, 34.7], [5.78, 7.7, 33.06], [1.99, 9.89, 33.06], [4.67, 9.91, 31.47], [0.65, 7.71, 31.46], [7.03, 9.94, 29.78], [3.18, 7.72, 29.78], [5.48, 7.64, 27.95], [2.22, 9.89, 28.19], [4.45, 9.9, 26.78], [7.21, 1.14, 49.2], [6.05, 12.07, 47.92], [1.78, 1.14, 47.72], [0.78, 12.07, 46.16], [4.54, 1.15, 46.16], [6.89, 1.14, 44.49], [3.39, 12.07, 44.56], [1.99, 1.14, 42.87], [5.78, 12.07, 42.87], [0.73, 12.07, 41.24], [4.52, 1.14, 41.24], [3.25, 12.07, 39.6], [7.04, 1.14, 39.6], [1.99, 1.14, 37.97], [5.78, 12.07, 37.97], [4.52, 1.14, 36.33], [0.73, 12.07, 36.33], [3.25, 12.07, 34.7], [7.04, 1.14, 34.7], [5.78, 12.07, 33.06], [1.99, 1.14, 33.06], [4.69, 1.14, 31.45], [0.6, 12.08, 31.4], [7.0, 1.09, 29.82], [3.22, 12.1, 29.68], [5.66, 12.05, 28.25], [2.32, 1.15, 28.01], [4.59, 1.17, 26.76], [7.21, 5.52, 49.2], [6.05, 3.33, 47.92], [1.78, 5.51, 47.72], [0.78, 3.32, 46.16], [4.54, 5.52, 46.16], [6.89, 5.51, 44.49], [3.39, 3.33, 44.56], [1.99, 5.52, 42.87], [5.78, 3.33, 42.87], [0.73, 3.33, 41.24], [4.52, 5.52, 41.24], [3.25, 3.33, 39.6], [7.04, 5.52, 39.6], [1.99, 5.52, 37.97], [5.78, 3.33, 37.97], [4.52, 5.52, 36.33], [0.73, 3.33, 36.33], [3.25, 3.33, 34.7], [7.04, 5.52, 34.7], [5.78, 3.33, 33.06], [1.99, 5.52, 33.06], [4.6, 5.5, 31.5], [0.62, 3.34, 31.44], [7.03, 5.49, 29.74], [3.18, 3.32, 29.74], [5.52, 3.47, 28.06], [2.06, 5.53, 28.38], [4.17, 5.53, 26.76]], "relaxed_positions_A": [[1.9, 1.1, 6.8], [0.0, 2.19, 7.86], [0.0, 0.0, 8.43], [0.0, 2.19, 10.11], [5.68, 3.28, 10.68], [1.89, 1.09, 11.74], [1.89, 3.28, 13.09], [1.89, 1.09, 14.14], [0.0, 2.19, 14.69], [1.89, 1.09, 16.41], [0.0, 2.19, 16.97], [0.0, 0.0, 18.01], [0.0, 2.18, 19.38], [5.68, 3.28, 20.42], [1.89, 1.09, 21.0], [1.89, 3.28, 22.66], [1.88, 1.09, 23.26], [7.56, 2.19, 24.28], [5.68, 1.1, 6.8], [3.79, 2.19, 7.86], [3.79, 0.0, 8.43], [3.79, 2.19, 10.11], [1.89, 3.28, 10.68], [5.68, 1.09, 11.74], [5.68, 3.28, 13.09], [5.68, 1.09, 14.14], [3.79, 2.19, 14.69], [5.68, 1.09, 16.41], [3.79, 2.19, 16.97], [3.79, 0.0, 18.01], [3.78, 2.18, 19.38], [1.89, 3.27, 20.42], [5.68, 1.09, 20.99], [5.67, 3.27, 22.67], [5.7, 1.09, 23.24], [3.75, 2.23, 24.32], [3.79, 4.38, 6.8], [1.89, 5.46, 7.86], [1.89, 3.28, 8.43], [1.89, 5.47, 10.11], [7.57, 6.56, 10.68], [3.79, 4.37, 11.74], [3.79, 6.56, 13.09], [3.79, 4.37, 14.14], [1.89, 5.46, 14.69], [3.79, 4.37, 16.41], [1.89, 5.46, 16.97], [1.89, 3.28, 18.01], [1.89, 5.46, 19.38], [0.0, 6.55, 20.42], [3.78, 4.37, 20.97], [3.8, 6.55, 22.67], [3.78, 4.37, 23.22], [1.9, 5.46, 24.28], [1.9, 7.65, 6.8], [0.0, 8.74, 7.86], [0.0, 6.56, 8.43], [0.0, 8.74, 10.11], [5.68, 9.84, 10.68], [1.89, 7.65, 11.74], [1.89, 9.84, 13.09], [1.89, 7.65, 14.14], [0.0, 8.74, 14.69], [1.89, 7.65, 16.41], [0.0, 8.74, 16.97], [0.0, 6.56, 18.01], [0.0, 8.75, 19.38], [5.68, 9.84, 20.43], [1.9, 7.65, 20.99], [1.9, 9.83, 22.68], [1.89, 7.64, 23.24], [7.56, 8.74, 24.28], [0.0, 4.38, 6.8], [5.68, 5.46, 7.86], [5.68, 3.28, 8.43], [5.68, 5.47, 10.11], [3.79, 6.56, 10.68], [0.0, 4.37, 11.74], [7.57, 6.56, 13.09], [0.0, 4.37, 14.14], [5.68, 5.46, 14.69], [7.57, 4.37, 16.41], [5.68, 5.46, 16.97], [5.68, 3.28, 18.01], [5.68, 5.47, 19.38], [3.79, 6.56, 20.42], [7.57, 4.37, 20.99], [0.01, 6.55, 22.66], [0.0, 4.36, 23.25], [5.73, 5.47, 24.27], [5.68, 7.65, 6.8], [3.79, 8.74, 7.86], [3.79, 6.56, 8.43], [3.79, 8.74, 10.11], [1.89, 9.84, 10.68], [5.68, 7.65, 11.74], [5.68, 9.84, 13.09], [5.68, 7.65, 14.14], [3.79, 8.74, 14.69], [5.68, 7.65, 16.41], [3.79, 8.74, 16.97], [3.79, 6.56, 18.01], [3.79, 8.75, 19.38], [1.89, 9.83, 20.43], [5.68, 7.65, 20.99], [5.66, 9.84, 22.69], [5.7, 7.65, 23.23], [3.77, 8.68, 24.32], [3.79, 10.93, 6.8], [1.89, 12.02, 7.86], [1.89, 9.84, 8.43], [1.89, 12.02, 10.11], [7.57, 0.0, 10.68], [3.79, 10.93, 11.74], [3.79, 13.12, 13.09], [3.79, 10.93, 14.14], [1.89, 12.02, 14.69], [3.79, 10.93, 16.41], [1.89, 12.02, 16.97], [1.89, 9.84, 18.01], [1.89, 12.02, 19.38], [0.0, 13.11, 20.43], [3.78, 10.94, 20.99], [3.79, 0.02, 22.69], [3.78, 10.95, 23.23], [1.91, 12.02, 24.29], [0.0, 10.93, 6.8], [5.68, 12.02, 7.86], [5.68, 9.84, 8.43], [5.68, 12.02, 10.11], [3.79, 0.0, 10.68], [0.0, 10.93, 11.74], [7.57, 13.12, 13.09], [0.0, 10.93, 14.14], [5.68, 12.02, 14.69], [7.57, 10.93, 16.41], [5.68, 12.02, 16.97], [5.68, 9.84, 18.01], [5.68, 12.02, 19.38], [3.78, 0.01, 20.43], [7.57, 10.92, 21.01], [7.57, 13.1, 22.68], [0.0, 10.92, 23.26], [5.67, 12.02, 24.3], [7.21, 9.9, 49.2], [6.04, 7.71, 47.91], [1.78, 9.89, 47.72], [0.77, 7.71, 46.16], [4.54, 9.9, 46.16], [6.89, 9.9, 44.49], [3.38, 7.71, 44.56], [1.99, 9.9, 42.87], [5.77, 7.71, 42.87], [0.73, 7.71, 41.24], [4.51, 9.9, 41.24], [3.25, 7.71, 39.6], [7.04, 9.9, 39.6], [1.99, 9.9, 37.97], [5.77, 7.71, 37.97], [4.51, 9.9, 36.33], [0.73, 7.71, 36.33], [3.25, 7.71, 34.7], [7.04, 9.9, 34.7], [5.77, 7.71, 33.06], [1.99, 9.9, 33.06], [4.66, 9.91, 31.44], [0.64, 7.72, 31.43], [7.01, 9.92, 29.83], [3.15, 7.72, 29.8], [5.52, 7.66, 27.98], [2.21, 9.9, 28.17], [4.45, 9.92, 26.83], [7.21, 1.15, 49.2], [6.04, 12.08, 47.91], [1.78, 1.15, 47.72], [0.77, 12.08, 46.16], [4.54, 1.16, 46.16], [6.89, 1.15, 44.49], [3.38, 12.08, 44.56], [1.99, 1.15, 42.87], [5.77, 12.08, 42.87], [0.73, 12.08, 41.24], [4.51, 1.15, 41.24], [3.25, 12.08, 39.6], [7.04, 1.15, 39.6], [1.99, 1.15, 37.97], [5.77, 12.08, 37.97], [4.51, 1.15, 36.33], [0.73, 12.08, 36.33], [3.25, 12.08, 34.7], [7.04, 1.15, 34.7], [5.77, 12.08, 33.06], [1.99, 1.15, 33.06], [4.69, 1.15, 31.42], [0.62, 12.09, 31.38], [7.0, 1.12, 29.85], [3.19, 12.09, 29.72], [5.67, 12.05, 28.22], [2.32, 1.15, 28.04], [4.6, 1.15, 26.82], [7.21, 5.53, 49.2], [6.04, 3.34, 47.91], [1.78, 5.52, 47.72], [0.77, 3.33, 46.16], [4.54, 5.53, 46.16], [6.89, 5.52, 44.49], [3.38, 3.34, 44.56], [1.99, 5.53, 42.87], [5.77, 3.34, 42.87], [0.73, 3.34, 41.24], [4.51, 5.53, 41.24], [3.25, 3.34, 39.6], [7.04, 5.53, 39.6], [1.99, 5.53, 37.97], [5.77, 3.34, 37.97], [4.51, 5.53, 36.33], [0.73, 3.34, 36.33], [3.25, 3.34, 34.7], [7.04, 5.53, 34.7], [5.77, 3.34, 33.06], [1.99, 5.53, 33.06], [4.61, 5.51, 31.46], [0.62, 3.34, 31.4], [7.0, 5.5, 29.8], [3.16, 3.34, 29.76], [5.56, 3.46, 28.05], [2.07, 5.54, 28.33], [4.2, 5.54, 26.81]], "largest_force_eV_per_A": 0.028}, "notes_on_the_results": {"warnings": ["PbS's bare levels, and so the dipole, are those of its partly filled plane, and may be far from a real surface's. So may the line-up, where the crystals hardly bond.", "Spin–orbit coupling may close or invert PbS's gap, so its edges may be out by a few tenths of an eV.", "The comparison with measurements had no search of the whole zone, and took every spin–orbit shift from r²SCAN, so it doesn't test how the edges of PbS are found here."]}, "run_times": ["structure search with the learned potential PET-MAD and D3 (228 atoms): 635 s on 16 vCPUs (AMD EPYC).", "r²SCAN+rVV10 potentials and edges of a bulk crystal in our DFT code, 2 runs (2 to 6 atoms): 5 to 11 s each on 16 vCPUs (AMD EPYC).", "HSE06 band edges of a bulk crystal in our DFT code, 2 runs (2 to 6 atoms): 8 to 9 s each on 16 vCPUs (AMD EPYC).", "r²SCAN+rVV10 relaxation of a slab in our DFT code, 3 runs (84 to 228 atoms): 58 to 979 s each on 16 vCPUs (AMD EPYC).", "r²SCAN+rVV10 single point of a slab in our DFT code (228 atoms): 154 s on 60 vCPUs (AMD EPYC).", "r²SCAN+rVV10 single point of a slab in our DFT code, 2 runs (84 to 144 atoms): 124 to 149 s each on 16 vCPUs (Intel Xeon).", "HSE06 band edges of YOF, at listed points and over the zone, in our DFT code (6 atoms): 13 s on 16 vCPUs (AMD EPYC).", "HSE06 band edges of PbS, at listed points and over the zone, in our DFT code (2 atoms): 9 s on 16 vCPUs (AMD EPYC).", "HSE06 band edges of PbS over the zone, without and with spin–orbit coupling, each started from r²SCAN, in our DFT code (2 atoms): 54 s on 16 vCPUs (Intel Xeon)."]}